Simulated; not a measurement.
{"formula": "Zr4CuSi4", "space_group": "C2/m", "property": "Bader charges", "method": {"name": "r²SCAN, with Bader's analysis of the density", "program": "our DFT code", "known_error": "In our tests on over 100 crystals, our DFT code's and VASP's mean charges of an element differed by 0.01 e in the median, and by about 0.3 e at most, in perchlorates, where our DFT code's match a calculation with all the electrons."}, "notes": ["Sites are numbered by element in the order of the structure's list, and are given only where an element's atoms differ by 0.05 e or more.", "A Bader charge is not an oxidation state: in a salt it's usually smaller, and in an alloy it also counts how the atoms share the space.", "Our own script averages the atoms' charges, and gives any maximum of the density on a bond between two like atoms of a non-metal or metalloid to those atoms.", "Electrons between the atoms, as in an electride, count as an atom's unless the density has a maximum there."], "values": {"mean_charges_e": {"Zr": 1.37, "Cu": -0.58, "Si": -1.22}, "charges_of_unlike_sites_e": {"Si1": -1.36, "Si2": -1.08}, "mean_basin_volumes_Å3": {"Zr": 15.0, "Cu": 14.9, "Si": 19.4}}, "structure": {"cell": {"a": 9.83, "b": 3.783, "c": 8.698, "beta": 109.44}, "sites": [["Zr", "4i", 0.1085, 0, 0.3802], ["Zr", "4i", 0.2442, 0, 0.8424], ["Cu", "2a", 0, 0, 0], ["Si", "4i", 0.3876, 0, 0.386], ["Si", "4i", 0.4639, 0, 0.1482]], "relaxed_in": "r²SCAN", "starting_structure": "a guess, made by putting other elements into another crystal's structure, and relaxing or resizing it with learned potentials"}, "ground_state": {"method": "r²SCAN", "program": "our DFT code", "energy_above_hull_meV_per_atom": 0, "magnetic_order": "none"}, "run_times": {"this_property": ["Our DFT code, r²SCAN single point with Bader charges (9 atoms, 675 k-points): 13 s on 16 vCPUs (AMD EPYC)."]}}